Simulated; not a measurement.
{"subject": "Diffusion of B as an interstitial along the Σ11 (113)[1-10] symmetric tilt boundary of CoSi2 (fluorite)", "series": ["Interstitials diffusing along the Σ11 (113)[1-10] symmetric tilt boundary of CoSi2 (fluorite), in which the moving element changes", "Diffusion of B as an interstitial along grain boundaries of CoSi2 (fluorite), in which the boundary changes"], "method": "Plane-wave PAW r²SCAN, at a cutoff of 510 eV, with no spin–orbit coupling, zero-point energy, tunnelling or entropy. The periodic cell has 180 sites and one defect, 8.4 Å from its images. Its size is fixed, as are the atoms at its second boundary, 12.1 Å away. The perfect crystal's cell has 96 sites, and meshes that are about as dense. A learned potential proposed the defect's forms and the hops between them, some of several atoms at once, within about 4.5 Å of the boundary. An optimiser of ours then relaxed on r²SCAN's forces the forms that might be lowest, and the forms and saddles of the lowest routes, aiming at 0.03 eV/Å, on 4 k-points and with a Gaussian smearing of 0.25 eV. Those runs had no spin. For some lesser hop it found only a path that stays under the route's top, and no saddle. Hops in which atoms pass from site to site in a ring round the cell, or that take an antisite about half its width from the rest of the defect, were left out. Each relaxed hop was traced from end to end, in steps that move no atom by more than about 1 Å, so a short one may have no points but its ends and its top. No frequencies were calculated. Each energy is a single point on 25 k-points, with a search for lower electronic states, extrapolated from a smearing of 0.15 eV. There the program solves a few k-points and interpolates to the rest, and the search's trials take a coarser mesh. The other methods are such single points on r²SCAN's deciding structures, on 25 k-points, scaled to their own volume of CoSi2: PBEsol (390 eV, lengths × 0.9993) and RPBE (390 eV, lengths × 1.0144). Lengths, charges and moments are r²SCAN's. A route is a chain of hops that carries B on without end, at least partly along the named direction, and its migration barrier is its highest point over that defect's lowest form. Each migration barrier counts from the lowest state in its own cell, so where the boundary binds the mover it can have a higher one than the crystal and still carry more.", "known_errors": "In random cases without a gap, a second search, twice as hard and on another potential, changed the easiest direction's value by 0.03 eV on average (2% of the mean value), and by over 0.1 eV in 4 of 32, and the other direction's by 0.02 eV on average (1% of the mean value), and by over 0.1 eV in 3 of 32. In tests, mostly of metals' grain boundaries, a new search in a cell of about twice the area changed the easiest direction's value by 0.15 eV on average (8% of the mean value), and by over 0.1 eV in 7 of 12, and the other direction's by 0.13 eV on average (6% of the mean value), and by over 0.1 eV in 3 of 11. One ordered boundary or interface at 0 K isn't a real one, which is more disordered and has many routes. ", "lab_check": "Too few measurements could be compared to pass or fail our migration barriers in conducting compounds. The mean error of r²SCAN was 1.56 eV for 3 loosely measured activation energies of guests in films of TiN (205% of their size, with all of ours too high). Such measurements disagree widely, and a film may have open gaps between its grains.", "clean_boundary": {"method": "r²SCAN", "crystal": "fluorite", "sigma": 11, "disorientation_deg": 50.48, "energy_J_m2": 1.024, "excess_volume_A": 0.06, "roomiest_hole_radius_A": 2.29, "roomiest_hole_radius_in_the_bulk_A": 2.3, "repeat_in_coincidence_cells": 2, "found_by": "A search of 2,272 trials on interatomic potentials, ranked by the learned PET-MAD, varied the grains' slide, the boundary's number of atoms and its repeat, at the crystal's composition. r²SCAN relaxed the lowest candidates, and this is the lowest of those that ended soundly, or the simplest that ties with it."}, "doubts": ["Some of these results are doubtful; see the notes after them."], "in_the_perfect_crystal": [{"defect": "B as an interstitial", "searched": {"PET-MAD": {"starts": 27, "forms": 3, "paths": 43}, "r²SCAN": {"forms": 3, "paths": 2, "further_tops_looked_at": 3}}, "forms": [{"form": "A", "B": {"neighbours_A": {"Si": [2.19, 2.24, 2.27, 2.28, 2.28, 2.32, 2.32, 2.32]}, "next_atom_beyond_those_A": 3.66, "Voronoi_volume_A3": 10.2, "Bader_charge_e": -1.62}, "antisites": ["B on Co"], "atoms_between_sites": ["Co"], "host_atoms_well_off_their_sites": 1, "over_the_lowest_form_eV": {"r²SCAN": 0.0}}, {"form": "B", "B": {"neighbours_A": {"Si": [1.87, 2.26, 2.27, 2.27], "Co": [2.05, 2.05, 2.05]}, "next_atom_beyond_those_A": 2.8, "Voronoi_volume_A3": 9.2, "Bader_charge_e": -0.98}, "over_the_lowest_form_eV": {"r²SCAN": 1.61}}, {"form": "C", "B": {"neighbours_A": {"Co": [1.84], "Si": [1.9]}, "next_atom_beyond_those_A": 2.27, "Voronoi_volume_A3": 11.7, "Bader_charge_e": -0.82}, "antisites": ["B on Si"], "atoms_between_sites": ["Si"], "host_atoms_well_off_their_sites": 1, "over_the_lowest_form_eV": {"r²SCAN": 2.42}}], "main_hops": [{"hop": 1, "between_forms": ["B", "B"], "atoms_that_move_A": [["B", 1.09]], "B_at_the_top": {"neighbours_A": {"Si": [2.01, 2.02], "Co": [2.05, 2.06]}, "next_atom_beyond_those_A": 2.5, "Voronoi_volume_A3": 9.5, "Bader_charge_e": -0.86}, "top_over_its_two_ends_eV": {"r²SCAN": [0.39, 0.39]}, "top_over_the_lowest_form_eV": {"r²SCAN": 2.0}}, {"hop": 2, "between_forms": ["B", "C"], "atoms_that_move_A": [["B", 1.26], ["Si", 1.16]], "B_at_the_top": {"neighbours_A": {"Co": [1.84], "Si": [1.9]}, "next_atom_beyond_those_A": 2.27, "Voronoi_volume_A3": 11.7, "Bader_charge_e": -0.82}, "top": "Its higher end, as no barrier was found between the two.", "top_over_its_two_ends_eV": {"r²SCAN": [0.81, -0.01]}, "top_over_the_lowest_form_eV": {"r²SCAN": 2.42}}], "lowest_route_in_any_direction": {"hops_in_a_repeat": 4, "repeat_A": 3.76, "highest_hop": 2, "migration_barrier_eV": {"r²SCAN": 2.42, "PBEsol": 2.4, "RPBE": 2.08}}}], "at_the_boundary": [{"defect": "B as an interstitial", "searched": {"PET-MAD": {"starts": 200, "forms": 88, "paths": 1165}, "r²SCAN": {"forms": 24, "paths": 24, "further_tops_looked_at": 108}}, "forms": [{"form": "A", "B": {"height_A": 0.02, "neighbours_A": {"Co": [2.03, 2.04], "Si": [2.09, 2.14, 2.15, 2.17]}, "next_atom_beyond_those_A": 3.06, "Voronoi_volume_A3": 10.4, "moment_muB": 0.0}, "atoms_between_sites": ["B", "Co"], "host_atoms_well_off_their_sites": 1, "over_the_lowest_form_eV": {"r²SCAN": 0.0}}, {"form": "B", "B": {"height_A": 0.06, "neighbours_A": {"Co": [2.05, 2.07], "Si": [2.1, 2.1, 2.16, 2.21]}, "next_atom_beyond_those_A": 3.1, "Voronoi_volume_A3": 10.6, "moment_muB": 0.01}, "over_the_lowest_form_eV": {"r²SCAN": 0.06}}, {"form": "C", "B": {"height_A": 0.01, "neighbours_A": {"Co": [1.88, 1.94, 2.0], "Si": [1.99, 2.11, 2.39]}, "next_atom_beyond_those_A": 2.79, "Voronoi_volume_A3": 9.5}, "over_the_lowest_form_eV": {"r²SCAN": 0.46}}, {"form": "D", "B": {"height_A": 1.08, "neighbours_A": {"Si": [1.96, 2.12, 2.12, 2.18], "Co": [2.07, 2.32, 2.39]}, "next_atom_beyond_those_A": 2.97, "Voronoi_volume_A3": 10.5}, "antisites": ["B on Si"], "atoms_between_sites": ["Si"], "host_atoms_well_off_their_sites": 1, "over_the_lowest_form_eV": {"r²SCAN": 0.7}}, {"form": "E", "B": {"height_A": 0.06, "neighbours_A": {"Si": [1.93, 1.97, 1.99, 2.07], "Co": [2.38, 2.46]}, "next_atom_beyond_those_A": 3.2, "Voronoi_volume_A3": 11.7, "moment_muB": -0.0}, "over_the_lowest_form_eV": {"r²SCAN": 0.95}}, {"form": "F", "B": {"height_A": 1.17, "neighbours_A": {"Co": [1.88], "Si": [1.93, 2.08, 2.17, 2.18, 2.35]}, "next_atom_beyond_those_A": 3.05, "Voronoi_volume_A3": 10.3}, "over_the_lowest_form_eV": {"r²SCAN": 1.1}}, {"form": "G", "B": {"height_A": 0.03, "neighbours_A": {"Si": [1.89, 1.93, 1.95], "Co": [2.01, 2.02]}, "next_atom_beyond_those_A": 2.84, "Voronoi_volume_A3": 11.1}, "over_the_lowest_form_eV": {"r²SCAN": 1.11}}], "main_hops": [{"hop": 1, "between_forms": ["E", "G"], "atoms_that_move_A": [["B", 0.92]], "B_at_the_top": {"height_A": 0.04, "neighbours_A": {"Si": [1.87, 1.92, 1.95], "Co": [2.21, 2.22]}, "next_atom_beyond_those_A": 2.72, "Voronoi_volume_A3": 12.2}, "top_over_its_two_ends_eV": {"r²SCAN": [0.33, 0.17]}, "top_over_the_lowest_form_eV": {"r²SCAN": 1.28}}, {"hop": 2, "between_forms": ["F", "C"], "atoms_that_move_A": [["B", 2.19]], "B_at_the_top": {"height_A": 0.89, "neighbours_A": {"Co": [1.84], "Si": [1.97, 2.04, 2.12]}, "next_atom_beyond_those_A": 2.55, "Voronoi_volume_A3": 10.6}, "top_over_its_two_ends_eV": {"r²SCAN": [0.35, 1.0]}, "top_over_the_lowest_form_eV": {"r²SCAN": 1.45}}, {"hop": 3, "between_forms": ["C", "B"], "atoms_that_move_A": [["B", 3.92]], "B_at_the_top": {"height_A": 0.69, "neighbours_A": {"Co": [1.85], "Si": [1.94, 2.12, 2.15]}, "next_atom_beyond_those_A": 2.62, "Voronoi_volume_A3": 12.0}, "top_over_its_two_ends_eV": {"r²SCAN": [1.08, 1.47]}, "top_over_the_lowest_form_eV": {"r²SCAN": 1.53}}, {"hop": 4, "between_forms": ["B", "F"], "atoms_that_move_A": [["B", 2.22]], "B_at_the_top": {"height_A": 0.68, "neighbours_A": {"Co": [1.85], "Si": [1.93, 2.15, 2.17]}, "next_atom_beyond_those_A": 2.57, "Voronoi_volume_A3": 12.1}, "top_over_its_two_ends_eV": {"r²SCAN": [1.48, 0.44]}, "top_over_the_lowest_form_eV": {"r²SCAN": 1.54}}, {"hop": 5, "between_forms": ["D", "G"], "atoms_that_move_A": [["B", 1.97], ["Si", 1.57]], "B_at_the_top": {"height_A": 0.43, "neighbours_A": {"Si": [1.93, 1.97, 2.0], "Co": [2.09, 2.12]}, "next_atom_beyond_those_A": 2.5, "Voronoi_volume_A3": 9.7, "moment_muB": 0.0}, "top_over_its_two_ends_eV": {"r²SCAN": [1.01, 0.6]}, "top_over_the_lowest_form_eV": {"r²SCAN": 1.71}}, {"hop": 6, "between_forms": ["B", "E"], "atoms_that_move_A": [["B", 2.13]], "B_at_the_top": {"height_A": 0.53, "neighbours_A": {"Si": [2.04, 2.1, 2.37, 2.48, 2.57], "Co": [2.04, 2.53]}, "next_atom_beyond_those_A": 2.91, "Voronoi_volume_A3": 11.5}, "top_over_its_two_ends_eV": {"r²SCAN": [1.73, 0.84]}, "top_over_the_lowest_form_eV": {"r²SCAN": 1.79}}], "lowest_route_along_[1-10]": {"hops_in_a_repeat": 3, "repeat_A": {"[1-10]": 7.52, "[33-2]": 0.0}, "highest_hop": 4, "migration_barrier_eV": {"r²SCAN": 1.54, "PBEsol": 1.56, "RPBE": 1.41}}, "lowest_route_along_[33-2]": {"hops_in_a_repeat": 4, "repeat_A": {"[1-10]": 1.88, "[33-2]": 6.23}, "highest_hop": 6, "migration_barrier_eV": {"r²SCAN": 1.79, "PBEsol": 1.57, "RPBE": 1.56}}}], "result": {"in the perfect crystal": {"migration_barrier_eV": {"r²SCAN": 2.42, "PBEsol": 2.4, "RPBE": 2.08}}, "along [1-10]": {"migration_barrier_eV": {"r²SCAN": 1.54, "PBEsol": 1.56, "RPBE": 1.41}}, "along [33-2]": {"migration_barrier_eV": {"r²SCAN": 1.79, "PBEsol": 1.57, "RPBE": 1.56}}, "segregation_energy_eV_negative_if_bound": {"r²SCAN": -0.01, "PBEsol": 0.0, "RPBE": -0.19}, "easiest_top_over_the_lowest_state_in_the_perfect_crystal_eV": {"r²SCAN": 1.53, "PBEsol": 1.56, "RPBE": 1.22}, "easiest_direction_less_the_perfect_crystal_eV": {"r²SCAN": -0.87, "PBEsol": -0.84, "RPBE": -0.67}, "agreement": "The methods agree on the sign. In r²SCAN, PBEsol and RPBE the migration barrier is lower along the boundary. They span 0.20 eV, or 23% of the largest.", "with_the_segregation_energy_counted": {"about": "That difference plus the segregation energy is the change in the activation energy of the flux that this defect carries, while it's dilute and in equilibrium with the perfect crystal. A strongly bound one soon fills its sites, and then gains less. Another defect may carry more.", "easiest_direction_less_the_perfect_crystal_eV": {"r²SCAN": -0.89, "PBEsol": -0.83, "RPBE": -0.86}, "agreement": "The methods agree on the sign. In r²SCAN, PBEsol and RPBE that flux has a lower activation energy along the boundary. They span 0.06 eV, or 7% of the largest."}, "log10_rates": {"about": "The common logarithm of (kT/h) exp(−E/kT), per second, with that migration barrier as E. The prefactor is assumed, and entropies and correlation are left out, so it may be off by a few powers of ten. It's for a defect that is already there.", "at_100_C": {"easiest direction": {"r²SCAN": -7.9, "PBEsol": -8.2, "RPBE": -6.2, "spread": 2.0}, "perfect crystal": {"r²SCAN": -19.8, "PBEsol": -19.5, "RPBE": -15.2, "spread": 4.6}}, "at_400_C": {"easiest direction": {"r²SCAN": 1.6, "PBEsol": 1.5, "RPBE": 2.6, "spread": 1.1}, "perfect crystal": {"r²SCAN": -5.0, "PBEsol": -4.8, "RPBE": -2.4, "spread": 2.6}}}}, "structures": {"of": "B as an interstitial, at the boundary, relaxed in r²SCAN", "cell_A": [[9.3966, 6.233, 0.0], [-5.638, 6.233, 0.0], [0.0, 0.0, 24.167]], "boundary_at_z_A": 12.08, "symbols": "Si Si Si Si Si Si Si Si Co Si Si Co Co Si Si Si Si Si Si Si Si Co Si Si Co Co Co Co Si Si Si Si Co Co Si Si Si Si Co Co Si Si Si Si Co Co Si Si Si Si Co Co Si Si Si Si Co Co Si Si Co Si Si Co Co Si Si Si Si Si Si Co Co Si Si Si Si Co Co Si Si Si Si Co Co Si Si Si Si Co Co Si Si Si Si Co Co Si Si Si Si Co Co Co Co Si Si Si Si Co Co Si Si Si Si Co Co Si Si Si Si Co Co Si Si Si Si Co Co Si Si Si Si Co Co Si Si Co Si Si Co Co Si Si Si Si Si Si Co Co Si Si Si Si Co Co Si Si Si Si Co Co Si Si Si Si Co Co Si Si Si Si Co Co Si Si Si Si Co Co B", "lowest_form_A": [[5.77, 3.02, 0.04], [1.75, 3.0, 0.04], [3.74, 4.72, 1.1], [7.53, 4.78, 1.14], [3.75, 0.21, 1.38], [7.53, 0.15, 1.49], [1.9, 6.19, 22.57], [3.75, 0.09, 22.69], [7.51, 2.23, 22.85], [7.52, 4.69, 23.04], [3.75, 4.53, 23.04], [1.81, 0.6, 24.09], [5.7, 0.65, 24.14], [7.65, 9.26, 0.04], [3.63, 9.23, 0.04], [5.62, 10.95, 1.1], [9.41, 11.02, 1.14], [5.63, 6.44, 1.38], [9.41, 6.39, 1.49], [3.78, 12.42, 22.57], [5.63, 6.33, 22.69], [9.39, 8.46, 22.85], [9.4, 10.92, 23.04], [5.63, 10.76, 23.04], [3.69, 6.83, 24.09], [7.58, 6.89, 24.14], [5.64, 4.11, 2.03], [1.87, 4.04, 2.05], [5.64, 1.8, 2.28], [1.88, 1.76, 2.29], [3.77, 3.48, 3.26], [7.5, 3.48, 3.28], [3.76, 1.2, 3.45], [7.51, 1.21, 3.48], [1.88, 5.18, 4.04], [5.64, 5.19, 4.05], [1.89, 0.63, 4.73], [5.63, 0.64, 4.73], [3.76, 4.61, 5.24], [7.51, 4.62, 5.26], [3.76, 2.31, 5.54], [7.51, 2.31, 5.54], [1.88, 4.02, 6.42], [5.63, 4.04, 6.44], [1.88, 1.72, 6.74], [5.63, 1.74, 6.75], [3.75, 5.71, 7.23], [7.52, 5.71, 7.26], [7.52, 1.17, 7.92], [3.76, 1.17, 7.96], [5.62, 5.15, 8.5], [1.87, 5.15, 8.47], [1.87, 2.87, 8.71], [5.63, 2.87, 8.73], [7.45, 4.59, 9.66], [3.76, 4.54, 9.64], [7.55, 2.3, 9.98], [3.74, 2.3, 9.98], [7.48, -0.01, 10.41], [5.62, 6.11, 10.6], [-1.84, 3.94, 13.3], [1.89, 1.54, 10.89], [5.64, 1.7, 10.94], [7.58, 5.59, 12.01], [3.68, 5.7, 12.07], [3.33, 3.34, 12.04], [7.61, 3.24, 12.1], [5.63, 1.6, 13.17], [1.85, 1.52, 13.17], [5.65, 6.07, 13.48], [1.84, 6.16, 13.69], [3.72, 2.23, 14.09], [7.53, 2.2, 14.14], [3.77, 4.47, 14.45], [7.51, 4.49, 14.37], [5.63, 2.8, 15.36], [1.88, 2.78, 15.38], [5.64, 5.08, 15.56], [1.9, 5.07, 15.64], [7.52, 1.09, 16.18], [3.76, 1.09, 16.13], [7.51, 5.63, 16.82], [3.78, 5.62, 16.87], [5.63, 1.66, 17.34], [1.88, 1.63, 17.34], [5.63, 3.95, 17.64], [1.89, 3.93, 17.68], [7.52, 2.21, 18.52], [3.75, 2.2, 18.53], [7.52, 4.52, 18.82], [3.76, 4.5, 18.87], [5.64, 0.53, 19.34], [1.87, 0.52, 19.34], [1.88, 5.07, 20.05], [5.65, 5.07, 20.05], [3.76, 1.07, 20.59], [7.52, 1.08, 20.59], [7.51, 3.4, 20.76], [3.76, 3.35, 20.83], [1.95, 1.63, 21.77], [5.56, 1.65, 21.79], [1.85, 3.91, 22.09], [5.66, 3.96, 22.1], [7.52, 10.34, 2.03], [3.75, 10.28, 2.05], [7.52, 8.03, 2.28], [3.76, 8.0, 2.28], [5.65, 9.71, 3.27], [9.39, 9.71, 3.28], [5.64, 7.43, 3.44], [9.4, 7.44, 3.48], [3.76, 11.42, 4.05], [7.52, 11.42, 4.05], [3.76, 6.86, 4.71], [7.51, 6.87, 4.72], [5.64, 10.84, 5.24], [9.4, 10.85, 5.24], [5.64, 8.54, 5.54], [9.4, 8.54, 5.55], [3.76, 10.26, 6.42], [7.52, 10.26, 6.42], [3.76, 7.96, 6.7], [7.52, 7.96, 6.74], [5.64, 11.94, 7.24], [9.4, 11.95, 7.23], [9.4, 7.38, 7.93], [5.63, 7.39, 7.93], [7.53, 11.38, 8.48], [3.76, 11.36, 8.5], [3.77, 9.05, 8.65], [7.52, 9.09, 8.72], [9.38, 10.76, 9.63], [5.72, 10.79, 9.65], [9.4, 8.49, 9.98], [5.6, 8.47, 9.98], [9.39, 6.23, 10.5], [7.54, 12.42, 10.52], [3.78, 10.19, 10.76], [3.75, 7.77, 10.93], [7.5, 7.83, 10.89], [9.36, 11.93, 11.94], [5.63, 11.86, 12.04], [5.65, 9.46, 12.04], [9.67, 9.57, 12.02], [7.54, 7.72, 13.14], [3.78, 7.79, 13.21], [7.54, 12.43, 13.54], [3.76, 12.34, 13.55], [5.69, 8.44, 14.1], [9.38, 8.47, 14.1], [5.59, 10.73, 14.44], [9.43, 10.68, 14.61], [7.51, 8.98, 15.42], [3.78, 9.02, 15.38], [7.5, 11.3, 15.6], [3.74, 11.3, 15.57], [9.39, 7.31, 16.12], [5.64, 7.32, 16.14], [9.39, 11.88, 16.88], [5.63, 11.85, 16.86], [7.52, 7.87, 17.36], [3.77, 7.88, 17.35], [7.51, 10.18, 17.67], [3.76, 10.18, 17.65], [9.4, 8.44, 18.53], [5.65, 8.43, 18.54], [9.4, 10.75, 18.84], [5.64, 10.73, 18.86], [7.52, 6.76, 19.35], [3.75, 6.76, 19.34], [3.75, 11.3, 20.05], [7.52, 11.3, 20.06], [5.64, 7.3, 20.6], [9.4, 7.31, 20.6], [9.39, 9.62, 20.77], [5.64, 9.59, 20.83], [3.83, 7.86, 21.77], [7.44, 7.88, 21.79], [3.73, 10.14, 22.08], [7.54, 10.2, 22.1], [1.82, 4.86, 12.06]], "top_of_the_easiest_route_A": [[5.77, 3.02, 0.04], [1.75, 3.0, 0.04], [3.74, 4.72, 1.1], [7.53, 4.78, 1.14], [3.75, 0.21, 1.38], [7.53, 0.15, 1.49], [1.9, 6.19, 22.57], [3.75, 0.09, 22.69], [7.51, 2.23, 22.85], [7.52, 4.69, 23.04], [3.75, 4.53, 23.04], [1.81, 0.6, 24.09], [5.7, 0.65, 24.14], [7.65, 9.26, 0.04], [3.63, 9.23, 0.04], [5.62, 10.95, 1.1], [9.41, 11.02, 1.14], [5.63, 6.44, 1.38], [9.41, 6.39, 1.49], [3.78, 12.42, 22.57], [5.63, 6.33, 22.69], [9.39, 8.46, 22.85], [9.4, 10.92, 23.04], [5.63, 10.76, 23.04], [3.69, 6.83, 24.09], [7.58, 6.89, 24.14], [5.64, 4.11, 2.03], [1.87, 4.05, 2.05], [5.62, 1.8, 2.28], [1.87, 1.77, 2.28], [3.76, 3.5, 3.26], [7.5, 3.5, 3.28], [3.74, 1.22, 3.44], [7.49, 1.23, 3.47], [1.84, 5.21, 4.03], [5.61, 5.22, 4.04], [1.86, 0.66, 4.71], [5.6, 0.68, 4.73], [3.72, 4.65, 5.23], [7.49, 4.66, 5.24], [3.72, 2.34, 5.53], [7.47, 2.35, 5.53], [1.83, 4.06, 6.38], [5.6, 4.09, 6.4], [1.84, 1.77, 6.71], [5.59, 1.79, 6.74], [3.68, 5.77, 7.2], [7.49, 5.77, 7.22], [7.47, 1.24, 7.92], [3.71, 1.23, 7.94], [5.59, 5.23, 8.43], [1.76, 5.19, 8.43], [1.81, 2.88, 8.65], [5.56, 2.95, 8.69], [7.38, 4.71, 9.67], [3.72, 4.62, 9.5], [7.45, 2.46, 9.95], [3.68, 2.34, 9.99], [7.29, 0.18, 10.3], [5.53, 6.24, 10.48], [1.82, 4.0, 10.72], [1.83, 1.59, 10.94], [5.58, 1.84, 10.96], [7.56, 5.68, 12.0], [3.42, 5.74, 11.5], [3.67, 3.36, 12.12], [7.61, 3.29, 12.14], [5.68, 1.5, 13.18], [1.88, 1.47, 13.2], [5.94, 6.11, 13.84], [1.89, 6.06, 13.5], [3.77, 2.1, 14.13], [7.58, 2.14, 14.12], [3.91, 4.32, 14.62], [7.61, 4.39, 14.51], [5.7, 2.71, 15.39], [1.91, 2.73, 15.37], [5.78, 4.98, 15.76], [1.97, 5.02, 15.53], [7.57, 1.03, 16.14], [3.8, 1.03, 16.16], [7.64, 5.62, 16.9], [3.82, 5.58, 16.89], [5.68, 1.57, 17.36], [1.92, 1.61, 17.35], [5.67, 3.85, 17.74], [1.92, 3.91, 17.64], [7.56, 2.17, 18.53], [3.79, 2.17, 18.54], [7.57, 4.48, 18.86], [3.78, 4.47, 18.89], [5.66, 0.5, 19.36], [1.9, 0.5, 19.34], [1.89, 5.05, 20.05], [5.67, 5.05, 20.06], [3.78, 1.05, 20.6], [7.53, 1.06, 20.6], [7.52, 3.37, 20.78], [3.77, 3.33, 20.84], [1.96, 1.62, 21.77], [5.57, 1.64, 21.79], [1.85, 3.9, 22.09], [5.66, 3.96, 22.1], [7.52, 10.34, 2.03], [3.75, 10.28, 2.05], [7.5, 8.04, 2.28], [3.75, 8.0, 2.28], [5.64, 9.73, 3.27], [9.37, 9.73, 3.27], [5.62, 7.45, 3.44], [9.37, 7.46, 3.47], [3.73, 11.44, 4.03], [7.48, 11.45, 4.04], [3.74, 6.9, 4.71], [7.49, 6.91, 4.74], [5.6, 10.88, 5.24], [9.35, 10.88, 5.23], [5.6, 8.57, 5.53], [9.35, 8.58, 5.54], [3.72, 10.32, 6.42], [7.48, 10.32, 6.43], [3.71, 8.01, 6.71], [7.48, 8.03, 6.75], [5.58, 12.0, 7.23], [9.32, 12.01, 7.2], [9.35, 7.46, 7.93], [5.58, 7.47, 7.93], [7.46, 11.46, 8.48], [3.71, 11.45, 8.5], [3.71, 9.14, 8.64], [7.46, 9.17, 8.72], [9.25, 10.86, 9.66], [5.67, 10.89, 9.69], [9.36, 8.58, 9.99], [5.56, 8.59, 9.98], [9.33, 6.32, 10.5], [7.49, 12.44, 10.58], [3.71, 10.28, 10.77], [3.66, 7.89, 10.87], [7.44, 7.96, 10.93], [9.44, 11.89, 11.98], [5.55, 11.83, 12.05], [5.46, 9.46, 12.11], [9.49, 9.5, 12.11], [7.57, 7.81, 13.16], [3.8, 7.56, 13.16], [7.54, 12.26, 13.43], [3.75, 12.33, 13.58], [5.64, 8.37, 14.11], [9.42, 8.45, 14.13], [5.68, 10.68, 14.36], [9.44, 10.71, 14.38], [7.53, 8.99, 15.37], [3.81, 8.97, 15.37], [7.56, 11.27, 15.52], [3.83, 11.26, 15.59], [9.44, 7.29, 16.13], [5.68, 7.27, 16.18], [9.45, 11.8, 16.79], [5.69, 11.82, 16.84], [7.56, 7.87, 17.34], [3.8, 7.84, 17.35], [7.54, 10.17, 17.63], [3.81, 10.14, 17.66], [9.44, 8.42, 18.52], [5.68, 8.42, 18.54], [9.43, 10.73, 18.8], [5.68, 10.71, 18.86], [7.55, 6.74, 19.34], [3.77, 6.73, 19.35], [3.79, 11.28, 20.06], [7.56, 11.28, 20.04], [5.65, 7.29, 20.6], [9.41, 7.3, 20.59], [9.4, 9.62, 20.76], [5.66, 9.58, 20.83], [3.84, 7.86, 21.77], [7.45, 7.88, 21.79], [3.74, 10.14, 22.09], [7.55, 10.19, 22.1], [4.64, 5.16, 12.76]]}, "notes_on_the_results": {"doubts": ["For B as an interstitial, at the boundary: its route along [33-2] passes a form with an atom on another element's site, and such routes weren't sought systematically.", "For B as an interstitial, at the boundary: its lowest form also has Co of the clean cell over 0.7 Å from any site, as when the guest pushes an atom aside or takes its place. The relaxed hops of its routes don't pass that form, so its barriers assume equilibrium between the forms, and leaving it may take more.", "For B as an interstitial, in the perfect crystal: its lowest form has an atom on another element's site, and might come apart. Such forms weren't sought systematically, so other cells may have one that was missed. In r²SCAN, at the relaxations' settings, it lies 1.57 eV under the lowest relaxed form with none, from which its barriers would be that much lower. Its routes don't pass that form, so its barriers assume equilibrium between the forms, and leaving it may take more.", "For B as an interstitial, in the perfect crystal: its route in any direction passes a form with an atom on another element's site, and such routes weren't sought systematically.", "For B as an interstitial, in the perfect crystal: its lowest form also has Co of the clean cell over 0.7 Å from any site, as when the guest pushes an atom aside or takes its place."]}, "run_times": ["search for forms and paths on the learned potential PET-MAD, 3 runs (97 to 181 atoms): 3 to 9,122 s each on 16 vCPUs (AMD EPYC, Intel Xeon).", "r²SCAN relaxations of forms, paths and saddles in the DFT code, 34 runs (181 atoms): 13 to 254 s each on one H100.", "force constants on the learned potential PET-MAD, from which DFT's optimiser starts, 21 runs (181 atoms): 52 to 333 s each on 8 vCPUs (AMD EPYC, Intel Xeon).", "search for forms and paths on the learned potential PET-MAD, 34 runs (97 to 181 atoms): 2 to 4,482 s each on 8 vCPUs (AMD EPYC, Intel Xeon).", "r²SCAN single point, with a search for lower electronic states, in the DFT code, 14 runs (180 to 181 atoms): 62 to 116 s each on one H100.", "PBEsol stresses of the perfect crystal, for its lattice, in the DFT code (3 atoms): 6 s on 16 vCPUs (AMD EPYC).", "PBEsol single point, with a search for lower electronic states, in the DFT code, 5 runs (180 to 181 atoms): 23 to 30 s each on one H100.", "RPBE stresses of the perfect crystal, for its lattice, in the DFT code (3 atoms): 6 s on 16 vCPUs (AMD EPYC).", "RPBE single point, with a search for lower electronic states, in the DFT code, 4 runs (181 atoms): 24 to 30 s each on one H100.", "RPBE single point, with a search for lower electronic states, in the DFT code (180 atoms): 26 s on one H200.", "r²SCAN relaxations of forms, paths and saddles in the DFT code, 7 runs (97 atoms): 127 to 658 s each on 8 vCPUs (AMD EPYC, AMD EPYC 9755, Intel Xeon, Intel Xeon 6975P-C).", "r²SCAN single point, with a search for lower electronic states, in the DFT code, 6 runs (96 to 97 atoms): 340 to 712 s each on 8 vCPUs (AMD EPYC, AMD EPYC 9755, Intel Xeon).", "PBEsol single point, with a search for lower electronic states, in the DFT code, 3 runs (96 to 97 atoms): 149 to 225 s each on 8 vCPUs (AMD EPYC, AMD EPYC 9755).", "RPBE single point, with a search for lower electronic states, in the DFT code, 3 runs (96 to 97 atoms): 137 to 263 s each on 8 vCPUs (AMD EPYC, AMD EPYC 9755)."]}